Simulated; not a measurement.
{"material": "Pm-3m PbTiO₃(100) on P6₃mc BeO(10-10)", "family": "junctions of semiconductors and insulators", "design": {"substrate": "BeO", "film": "PbTiO3 Pm-3m", "fit": 1}, "method": "One abrupt interface between two stoichiometric slabs in vacuum, at 0 K, with the film strained to the substrate. Indices are on the axes of each space group's standard setting. Each crystal was relaxed beforehand in r²SCAN+rVV10 in VASP. The learned potential PET-MAD ranked its faces and endings, and with D3 chose the arrangement, and but for magnetic metals and some other magnets set the film's thinning and inner displacements and each slab's far face, which DFT holds as they are. r²SCAN+rVV10 in our DFT code (PAW, 480 eV, dipole correction) relaxed up to 6 Å on each side of the interface, and the same atoms of each slab alone, for up to three pairs of endings. The values are those of the pair with the highest work of separation less the cost of its two cuts, which is the potential's less what the bare slabs gain in DFT. Band edges are those of the unstrained bulk crystals in HSE06, plus any spin–orbit shift from r²SCAN in VASP, lined up by the atoms' potentials in each slab's middle, and followed to the interface along any field there.", "check_against_measurements": {"summary": "The valence offsets were compared with published measurements on 103 pairs, whatever face was measured, and the conduction offsets on 40, many of them derived from measured gaps. They were 0.91 and 0.93 eV off (root mean square). Half of the valence offsets were within 0.38 eV, but 19 missed by over 1 eV, and the worst by 3.9 eV. Sorted afterwards, those with a face that is said to be made neutral by a partly filled plane, or with a warning of a field, did no better than predicting no change, and those with a gap of over 6 eV were about 1.2 eV off. The work and the dipole are unchecked. About a fifth of the library was added after this comparison: most of its magnets, ordered alloys and semimetals, every crystal of over 24 atoms, and those with Pr, Nd or a noble gas.", "properties": {"valence offset": {"bar": "missed, with a mean error in a change of 0.92 eV, against a bar of 0.35 and 1.76 for predicting no change", "least_change_taken_as_resolved": "0.95 eV"}, "conduction offset": {"bar": "missed, with a mean error in a change of 0.70 eV, against a bar of 0.35 and 1.42 for predicting no change", "least_change_taken_as_resolved": "0.95 eV"}}}, "warnings": ["Nothing tests how far the two crystals would react in time, or whether this interface could be grown. Other faces, endings or oxygen contents can give very different values."], "caution": "Some of these results are doubtful; see the notes after them.", "substrate": {"formula": "BeO", "space_group": "P6_3mc", "lattice_lengths_A": [2.689, 2.689, 4.366], "face": "(10-10)", "cells_in_the_ending": 1, "outer_planes_before_relaxing": "BeO, BeO at 0.8 Å, BeO at 2.3 Å", "on_the_relaxed_bare_face": "each element's outermost atom lies at a depth of 0.0 Å for O and 0.2 Å for Be", "hse06_gap_eV": 9.59, "r2scan_rvv10_gap_without_spin_orbit_coupling_eV": 8.51, "spin_orbit_coupling_included": false, "bare_ionisation_energy_eV": 8.48, "bare_electron_affinity_eV": -1.11}, "film": {"formula": "PbTiO3", "space_group": "Pm-3m", "lattice_lengths_A": [3.93, 3.93, 3.93], "face": "(100)", "cells_in_the_ending": 1, "outer_planes_before_relaxing": "TiO₂, PbO at 2.0 Å", "on_the_relaxed_bare_face": "each element's outermost atom lies at a depth of 0.0 Å for O, 0.1 Å for Ti and 1.8 Å for Pb", "note": "The lattice lengths are the unstrained crystal's, and the bare levels the strained film's.", "hse06_gap_eV": 2.71, "r2scan_rvv10_gap_without_spin_orbit_coupling_eV": 1.91, "spin_orbit_coupling_included": true, "bare_ionisation_energy_eV": 6.32, "bare_electron_affinity_eV": 3.61}, "fit": "3 cells of PbTiO₃(100) on 4 of BeO(10-10), with [011] along [1-210], in 47.0 Å² and 187 atoms; the film is strained by +4.8% and −3.2% in the plane and −0.3% along its normal", "values": {"valence_offset_eV": 1.1, "conduction_offset_eV": -5.79, "work_of_separation_J_per_m2": 1.39, "shortest_distance_across_A": 1.59, "interface_dipole_eV": -1.07, "alignment": "straddling (type I), with the lower conduction edge in PbTiO₃ and the higher valence edge in PbTiO₃"}, "standard_errors": {}, "definitions": {"valence_offset_eV": "The film's valence edge less the substrate's.", "conduction_offset_eV": "The film's conduction edge less the substrate's.", "work_of_separation_J_per_m2": "The energy to part the interface into two relaxed slabs, with the film still strained.", "shortest_distance_across_A": "The shortest distance between an atom of the substrate and one of the film.", "interface_dipole_eV": "How far joining raises the film's levels against the substrate's, from where a common vacuum level puts them."}, "search": ["the learned potential PET-MAD, with D3's dispersion, relaxed 32 placings of 2 pairs of endings, and has a work of separation of 1.49 J/m² for this one", "BeO ends, before relaxing and in one cell of its face, in BeO, BeO at 0.8 Å, BeO at 2.3 Å", "PbTiO₃ ends, before relaxing and in one cell of its face, in TiO₂, PbO at 2.0 Å"], "other_endings": ["in the same DFT with PbTiO₃ ending in PbO, TiO₂ at 2.0 Å, which ranks 0.85 J/m² behind: valence offset +2.15 eV, conduction offset −4.73 eV, dipole −1.14 eV and work of separation 0.55 J/m², with a bare ionisation energy of 5.19 eV for PbTiO₃ and O–Be nearest across (its joined cell's furthest atom, of O, moved 0.93 Å; less sure, for the start of a reaction or of mixing)"], "bonding": "shortest distance across 1.59 Å (O–Be, the film's atom first); contacts within 1.17 times their covalent radii and 0.7 Å of both atoms' shortest: O–Be 8.5 per nm² at 1.59–1.66 Å, Ti–O 10.6 per nm² at 2.16–2.61 Å, Ti–Be 4.3 per nm² at 2.47–2.48 Å", "structure": {"cell_A": [[-5.377, 0.0, 0.0], [-2.689, -8.732, 0.0], [0.0, 0.0, 48.0]], "symbols": "Be O Be O Be O Be O Be O Be O Be O Be O Be O Be O Be O Be O Be O Be O Be O Be O Be O Be O Be O Be O Be O Be O Be O Be O Be O Be O Be O Be O Be O Be O Be O Be O Be O Be O Be O Be O Be O Be O Be O Be O Be O Be O Be O Be O Be O Be O Be O Be O Be O Be O Be O Be O Be O Be O Be O Be O Pb O Ti O O Pb O Ti O O Pb O Ti O O Pb O Ti O O Pb O Ti O O Pb O Ti O O Pb O Ti O O Pb O Ti O O Pb O Ti O O Pb O Ti O O Pb O Ti O O Pb O Ti O O Pb O Ti O O Pb O Ti O O Pb O Ti O O", "substrate_atoms": 112, "positions_from_the_learned_potential_A": [[-2.69, -0.14, 6.94], [-2.69, -1.62, 6.71], [-4.03, -2.17, 7.35], [-4.04, -3.83, 7.41], [-4.03, -0.02, 9.04], [-4.03, -1.64, 9.0], [-2.69, -2.17, 9.76], [-2.69, -3.83, 9.76], [-2.69, -0.0, 11.32], [-2.69, -1.65, 11.32], [-4.03, -2.18, 12.09], [-4.03, -3.83, 12.09], [-4.03, -0.0, 13.65], [-4.03, -1.65, 13.65], [-2.69, -2.18, 14.42], [-2.69, -3.83, 14.42], [-2.69, -0.0, 15.97], [-2.69, -1.65, 15.97], [-4.03, -2.18, 16.75], [-4.03, -3.83, 16.75], [-4.02, -0.01, 18.29], [-4.04, -1.65, 18.31], [-5.38, -2.2, 19.09], [-5.38, -3.84, 19.11], [-2.69, -0.04, 20.71], [-2.69, -1.66, 20.65], [-4.0, -2.24, 21.46], [-3.95, -3.86, 21.39], [-5.38, -0.14, 6.94], [-5.38, -1.62, 6.71], [-1.35, -2.17, 7.35], [-1.35, -3.83, 7.41], [-1.34, -0.02, 9.04], [-1.35, -1.64, 9.0], [-5.38, -2.17, 9.76], [-5.38, -3.83, 9.76], [-5.38, -0.0, 11.32], [-5.38, -1.65, 11.32], [-1.34, -2.18, 12.09], [-1.34, -3.83, 12.09], [-1.34, -0.0, 13.65], [-1.34, -1.65, 13.65], [-5.38, -2.18, 14.42], [-5.38, -3.83, 14.42], [-5.38, -0.0, 15.97], [-5.38, -1.65, 15.97], [-1.34, -2.18, 16.75], [-1.34, -3.83, 16.75], [-1.36, -0.01, 18.29], [-1.34, -1.65, 18.31], [-2.69, -2.17, 19.08], [-2.69, -3.82, 19.01], [-2.69, -8.72, 20.49], [-5.38, -1.66, 20.66], [-1.37, -2.24, 21.46], [-1.43, -3.86, 21.39], [-2.69, -4.51, 6.94], [-2.69, -5.99, 6.71], [-4.03, -6.54, 7.35], [-4.04, -8.19, 7.41], [-4.03, -4.38, 9.04], [-4.03, -6.01, 9.0], [-2.69, -6.54, 9.76], [-2.69, -8.2, 9.76], [-2.69, -4.37, 11.32], [-2.69, -6.02, 11.32], [-4.03, -6.55, 12.09], [-4.03, -8.2, 12.09], [-4.03, -4.37, 13.65], [-4.03, -6.02, 13.65], [-2.69, -6.55, 14.42], [-2.69, -8.2, 14.42], [-2.69, -4.37, 15.97], [-2.69, -6.02, 15.97], [-4.03, -6.55, 16.75], [-4.03, -8.2, 16.75], [-4.05, -4.36, 18.29], [-4.04, -6.01, 18.3], [-5.38, -6.57, 19.08], [-5.38, -8.21, 19.1], [-2.69, -4.35, 20.49], [-2.69, -6.0, 20.6], [-4.02, -6.58, 21.38], [-3.96, -8.21, 21.39], [-5.38, -4.51, 6.94], [-5.38, -5.99, 6.71], [-6.72, -6.54, 7.35], [-6.72, -8.19, 7.41], [-6.72, -4.38, 9.04], [-6.72, -6.01, 9.0], [-5.38, -6.54, 9.76], [-5.38, -8.2, 9.76], [-5.38, -4.37, 11.32], [-5.38, -6.02, 11.32], [-6.72, -6.55, 12.09], [-6.72, -8.2, 12.09], [-6.72, -4.37, 13.65], [-6.72, -6.02, 13.65], [-5.38, -6.55, 14.42], [-5.38, -8.2, 14.42], [-5.38, -4.37, 15.97], [-5.38, -6.02, 15.97], [-6.72, -6.55, 16.75], [-6.72, -8.2, 16.75], [-6.7, -4.37, 18.29], [-6.72, -6.01, 18.3], [-2.69, -6.55, 19.04], [-2.69, -8.19, 19.01], [-5.37, -4.4, 20.73], [-5.38, -6.05, 20.63], [-6.73, -6.58, 21.37], [-6.8, -8.21, 21.38], [-5.38, -3.38, 41.28], [-2.7, -4.04, 41.29], [-2.7, -3.77, 39.42], [-1.3, -2.58, 39.4], [-6.78, -5.49, 39.4], [-5.38, -3.61, 37.37], [-2.7, -4.04, 37.41], [-2.7, -3.94, 35.44], [-1.35, -2.49, 35.44], [-6.73, -5.4, 35.44], [-5.38, -3.94, 33.49], [-2.7, -3.94, 33.49], [-2.7, -3.94, 31.53], [-1.35, -2.49, 31.53], [-6.73, -5.4, 31.53], [-5.38, -3.94, 29.57], [-2.7, -3.94, 29.57], [-2.71, -3.92, 27.76], [-1.31, -2.71, 27.53], [-6.78, -5.45, 27.68], [-5.4, -3.54, 25.64], [-2.65, -4.09, 24.58], [-2.68, -4.68, 22.93], [-1.27, -1.75, 22.97], [-6.72, -5.97, 22.91], [-2.69, -6.29, 41.28], [-5.39, -6.96, 41.29], [-5.38, -6.68, 39.42], [-3.99, -5.49, 39.4], [-4.09, -8.4, 39.4], [-2.69, -6.52, 37.37], [-5.39, -6.95, 37.41], [-5.38, -6.85, 35.44], [-4.04, -5.4, 35.44], [-4.04, -8.31, 35.44], [-2.7, -6.85, 33.49], [-5.38, -6.85, 33.49], [-5.38, -6.85, 31.53], [-4.04, -5.4, 31.53], [-4.04, -8.31, 31.53], [-2.7, -6.85, 29.57], [-5.38, -6.85, 29.57], [-5.39, -6.75, 27.63], [-4.05, -5.39, 27.66], [-4.02, -8.26, 27.57], [-2.69, -7.01, 25.71], [-5.39, -6.4, 25.62], [-5.38, -6.97, 23.94], [-4.03, -5.96, 22.92], [-4.01, -8.23, 24.14], [-2.69, -0.47, 41.28], [-5.39, -1.13, 41.29], [-5.38, -0.86, 39.42], [-6.68, -8.4, 39.4], [-4.09, -2.58, 39.4], [-2.69, -0.7, 37.37], [-5.39, -1.13, 37.41], [-5.38, -1.03, 35.44], [-6.73, -8.31, 35.44], [-4.04, -2.49, 35.44], [-2.7, -1.03, 33.49], [-5.38, -1.03, 33.49], [-5.38, -1.03, 31.53], [-6.73, -8.31, 31.53], [-4.04, -2.49, 31.53], [-2.7, -1.03, 29.57], [-5.38, -1.03, 29.57], [-5.36, -0.91, 27.48], [-6.72, -8.29, 27.56], [-4.04, -2.63, 27.57], [-2.7, -1.39, 24.75], [-5.39, -1.24, 25.74], [-5.38, -0.4, 22.94], [-6.75, -8.22, 24.14], [-4.11, -1.74, 22.97]], "relaxed_positions_A": [[-2.69, -0.14, 6.94], [-2.69, -1.62, 6.71], [-4.03, -2.17, 7.35], [-4.04, -3.83, 7.41], [-4.03, -0.02, 9.04], [-4.03, -1.64, 9.0], [-2.69, -2.17, 9.76], [-2.69, -3.83, 9.76], [-2.69, -0.0, 11.32], [-2.69, -1.65, 11.32], [-4.03, -2.18, 12.09], [-4.03, -3.83, 12.09], [-4.03, -0.0, 13.65], [-4.03, -1.65, 13.65], [-2.69, -2.18, 14.42], [-2.69, -3.83, 14.42], [-2.69, -0.0, 15.97], [-2.69, -1.65, 15.97], [-4.03, -2.18, 16.75], [-4.03, -3.83, 16.75], [-4.02, -0.0, 18.3], [-4.04, -1.65, 18.31], [-5.38, -2.2, 19.1], [-5.38, -3.84, 19.12], [-2.69, -0.04, 20.73], [-2.69, -1.66, 20.65], [-4.0, -2.24, 21.47], [-3.95, -3.86, 21.4], [-5.38, -0.14, 6.94], [-5.38, -1.62, 6.71], [-1.35, -2.17, 7.35], [-1.35, -3.83, 7.41], [-1.34, -0.02, 9.04], [-1.35, -1.64, 9.0], [-5.38, -2.17, 9.76], [-5.38, -3.83, 9.76], [-5.38, -0.0, 11.32], [-5.38, -1.65, 11.32], [-1.34, -2.18, 12.09], [-1.34, -3.83, 12.09], [-1.34, -0.0, 13.65], [-1.34, -1.65, 13.65], [-5.38, -2.18, 14.42], [-5.38, -3.83, 14.42], [-5.38, -0.0, 15.97], [-5.38, -1.65, 15.97], [-1.34, -2.18, 16.75], [-1.34, -3.83, 16.75], [-1.36, -0.0, 18.3], [-1.34, -1.65, 18.31], [-2.69, -2.16, 19.09], [-2.69, -3.82, 19.02], [-2.69, -8.72, 20.52], [-5.38, -1.65, 20.67], [-1.38, -2.24, 21.47], [-1.42, -3.86, 21.4], [-2.69, -4.51, 6.94], [-2.69, -5.99, 6.71], [-4.03, -6.54, 7.35], [-4.04, -8.19, 7.41], [-4.03, -4.38, 9.04], [-4.03, -6.01, 9.0], [-2.69, -6.54, 9.76], [-2.69, -8.2, 9.76], [-2.69, -4.37, 11.32], [-2.69, -6.02, 11.32], [-4.03, -6.55, 12.09], [-4.03, -8.2, 12.09], [-4.03, -4.37, 13.65], [-4.03, -6.02, 13.65], [-2.69, -6.55, 14.42], [-2.69, -8.2, 14.42], [-2.69, -4.37, 15.97], [-2.69, -6.02, 15.97], [-4.03, -6.55, 16.75], [-4.03, -8.2, 16.75], [-4.05, -4.36, 18.3], [-4.04, -6.01, 18.3], [-5.38, -6.56, 19.09], [-5.38, -8.21, 19.1], [-2.69, -4.34, 20.5], [-2.69, -6.0, 20.61], [-4.02, -6.58, 21.39], [-3.96, -8.21, 21.4], [-5.38, -4.51, 6.94], [-5.38, -5.99, 6.71], [-6.72, -6.54, 7.35], [-6.72, -8.19, 7.41], [-6.72, -4.38, 9.04], [-6.72, -6.01, 9.0], [-5.38, -6.54, 9.76], [-5.38, -8.2, 9.76], [-5.38, -4.37, 11.32], [-5.38, -6.02, 11.32], [-6.72, -6.55, 12.09], [-6.72, -8.2, 12.09], [-6.72, -4.37, 13.65], [-6.72, -6.02, 13.65], [-5.38, -6.55, 14.42], [-5.38, -8.2, 14.42], [-5.38, -4.37, 15.97], [-5.38, -6.02, 15.97], [-6.72, -6.55, 16.75], [-6.72, -8.2, 16.75], [-6.7, -4.36, 18.3], [-6.72, -6.01, 18.3], [-2.69, -6.54, 19.05], [-2.69, -8.19, 19.03], [-5.38, -4.4, 20.74], [-5.38, -6.05, 20.64], [-6.73, -6.58, 21.39], [-6.79, -8.21, 21.4], [-5.38, -3.38, 41.31], [-2.7, -4.05, 41.31], [-2.7, -3.77, 39.44], [-1.3, -2.58, 39.42], [-6.78, -5.49, 39.42], [-5.38, -3.62, 37.39], [-2.7, -4.05, 37.43], [-2.7, -3.94, 35.47], [-1.35, -2.49, 35.47], [-6.73, -5.4, 35.47], [-5.39, -3.94, 33.51], [-2.7, -3.94, 33.51], [-2.7, -3.94, 31.55], [-1.35, -2.49, 31.55], [-6.73, -5.4, 31.55], [-5.39, -3.94, 29.59], [-2.7, -3.94, 29.59], [-2.7, -3.94, 27.78], [-1.32, -2.68, 27.57], [-6.76, -5.43, 27.69], [-5.4, -3.6, 25.7], [-2.67, -4.09, 24.6], [-2.68, -4.69, 22.95], [-1.28, -1.75, 22.98], [-6.71, -5.97, 22.92], [-2.69, -6.3, 41.31], [-5.39, -6.96, 41.31], [-5.39, -6.68, 39.44], [-3.99, -5.49, 39.42], [-4.09, -8.4, 39.42], [-2.69, -6.53, 37.39], [-5.39, -6.96, 37.43], [-5.39, -6.85, 35.47], [-4.04, -5.4, 35.47], [-4.04, -8.31, 35.47], [-2.7, -6.85, 33.51], [-5.39, -6.85, 33.51], [-5.39, -6.85, 31.55], [-4.04, -5.4, 31.55], [-4.04, -8.31, 31.55], [-2.7, -6.85, 29.59], [-5.39, -6.85, 29.59], [-5.39, -6.78, 27.65], [-4.04, -5.4, 27.68], [-4.03, -8.26, 27.57], [-2.7, -6.98, 25.75], [-5.39, -6.42, 25.64], [-5.38, -6.99, 23.96], [-4.04, -5.97, 22.93], [-4.02, -8.24, 24.16], [-2.69, -0.47, 41.31], [-5.39, -1.14, 41.31], [-5.39, -0.86, 39.44], [-6.68, -8.4, 39.42], [-4.09, -2.58, 39.42], [-2.69, -0.7, 37.39], [-5.39, -1.14, 37.43], [-5.39, -1.03, 35.47], [-6.73, -8.31, 35.47], [-4.04, -2.49, 35.47], [-2.7, -1.03, 33.51], [-5.39, -1.03, 33.51], [-5.39, -1.03, 31.55], [-6.73, -8.31, 31.55], [-4.04, -2.49, 31.55], [-2.7, -1.03, 29.59], [-5.39, -1.03, 29.59], [-5.37, -0.94, 27.5], [-6.73, -8.27, 27.56], [-4.04, -2.65, 27.59], [-2.7, -1.42, 24.79], [-5.39, -1.25, 25.76], [-5.38, -0.41, 22.96], [-6.75, -8.24, 24.16], [-4.1, -1.75, 22.98]], "largest_force_eV_per_A": 0.067}, "notes_on_the_results": {"warnings": ["The crystals have begun to react or mix, and the values include that. These atoms have lost at least half of their shortest bonds to their own crystal, and are bonded to the other: 2 O of PbTiO₃ (from Ti to Be)."]}, "run_times": ["structure search with the learned potential PET-MAD and D3 (187 atoms): 600 s on 16 vCPUs (AMD EPYC).", "r²SCAN+rVV10 potentials and edges of a bulk crystal in our DFT code, 2 runs (4 to 5 atoms): 3 to 7 s each on 16 vCPUs (AMD EPYC).", "HSE06 band edges of a bulk crystal in our DFT code, 2 runs (4 to 5 atoms): 4 to 5 s each on 16 vCPUs (AMD EPYC).", "r²SCAN+rVV10 relaxation of a slab in our DFT code, 5 runs (75 to 187 atoms): 38 to 371 s each on 16 vCPUs (AMD EPYC).", "r²SCAN+rVV10 single point of a slab in our DFT code, 5 runs (75 to 187 atoms): 49 to 176 s each on 16 vCPUs (AMD EPYC, Intel Xeon)."]}